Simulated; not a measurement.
{"series": "Solutes and the host's own atoms diffusing along the Σ5 (210)[001] symmetric tilt boundary of Au (fcc)", "what_changes": "the moving element", "about": "These values are gathered from the members' own records, and the series may have further members that aren't given here. A pair of members is compared in the methods that have both. The methods disagree on it if two put it in opposite orders, each by more than any stated margin, and it's otherwise too close to tell if one is within that margin. Signs are counted likewise. A percentage is null where the mean size is within the margin. Agreement between methods doesn't show that they're right.", "quantities": [{"quantity": "activation energy in the easiest direction, in eV", "methods_and_checks": ["r²SCAN forms and saddles in the DFT code, from a learned potential's search, with the other methods as single points on those structures, scaled to their own lattices. They're at 0 K, with one defect in a small periodic cell. Each activation energy counts from the lowest state in its own cell, so a boundary that binds the mover can have a higher one than the crystal and still carry more. H, B, C, N and O were made to travel only as interstitials. This sort missed its lab check, of activation energies in metals. Differences between guests in one metal were off by 0.41 eV, or 148% of their measured size. Differences between metals' self-diffusion were off by 0.50 eV, or 54% of their measured size. Most guests' measurements are of the triple product, which includes segregation, and were compared with the route's top over the guest in the perfect crystal. The median of three of our higher-energy boundaries stood for a polycrystal. Each was taken in its easiest direction, though a real polycrystal needs the harder ones too."], "members": [{"member": "H", "r²SCAN": 0.2, "PBEsol": 0.15, "RPBE": 0.19}, {"member": "B", "r²SCAN": 0.3, "PBEsol": 0.32, "RPBE": 0.28}, {"member": "C", "r²SCAN": 0.37, "PBEsol": 0.31, "RPBE": 0.39}, {"member": "N", "note": "For N as an interstitial, at the boundary: its highest hop along [1-20] moves 5 atoms at once, by 6.5 Å in all, in a cell only 8.2 Å wide, so its barrier may depend on that width.", "r²SCAN": 0.52, "PBEsol": 0.45, "RPBE": 0.47}, {"member": "O", "r²SCAN": 0.28, "PBEsol": 0.25, "RPBE": 0.26}, {"member": "F", "r²SCAN": 0.6, "PBEsol": 0.69, "RPBE": 0.49}, {"member": "Si", "r²SCAN": 0.49, "PBEsol": 0.62, "RPBE": 0.39}, {"member": "S", "r²SCAN": 0.5, "PBEsol": 0.6, "RPBE": 0.38}, {"member": "Cl", "note": "For Cl in place of Au, with one Au vacancy, at the boundary: at its highest point along [001] the two sides have sheared by 0.4 Å, which one defect couldn't do to a wide boundary, so that barrier may depend on the cell's width. For Cl as an interstitial, or on a site beside an interstitial Au atom, at the boundary: in this narrow cell it can travel through its periodic image, by a closed row of displaced atoms or by leaving a part of itself behind, which is no lone defect's route. Such forms, and the hops whose proposed paths do so, were set aside. "}, {"member": "Au's own atoms", "r²SCAN": 0.52, "PBEsol": 0.64, "RPBE": 0.43}]}, {"quantity": "segregation energy of the lowest state, in eV (negative where it's bound)", "methods_and_checks": ["r²SCAN forms and saddles in the DFT code, from a learned potential's search, with the other methods as single points on those structures, scaled to their own lattices. They're at 0 K, with one defect in a small periodic cell. Each activation energy counts from the lowest state in its own cell, so a boundary that binds the mover can have a higher one than the crystal and still carry more. H, B, C, N and O were made to travel only as interstitials. This sort missed its lab check, of activation energies in metals. Differences between guests in one metal were off by 0.41 eV, or 148% of their measured size. Differences between metals' self-diffusion were off by 0.50 eV, or 54% of their measured size. Most guests' measurements are of the triple product, which includes segregation, and were compared with the route's top over the guest in the perfect crystal. The median of three of our higher-energy boundaries stood for a polycrystal. Each was taken in its easiest direction, though a real polycrystal needs the harder ones too."], "members": [{"member": "H", "r²SCAN": -0.38, "PBEsol": -0.37, "RPBE": -0.35}, {"member": "B", "r²SCAN": -0.71, "PBEsol": -0.82, "RPBE": -0.54}, {"member": "C", "r²SCAN": -0.68, "PBEsol": -0.84, "RPBE": -0.59}, {"member": "N", "note": "For N as an interstitial, at the boundary: its highest hop along [1-20] moves 5 atoms at once, by 6.5 Å in all, in a cell only 8.2 Å wide, so its barrier may depend on that width.", "r²SCAN": -0.59, "PBEsol": -0.73, "RPBE": -0.52}, {"member": "O", "r²SCAN": -0.54, "PBEsol": -0.69, "RPBE": -0.45}, {"member": "F", "r²SCAN": -0.34, "RPBE": -0.34}, {"member": "Si", "r²SCAN": -1.03, "PBEsol": -1.0, "RPBE": -0.88}, {"member": "S", "RPBE": -0.59}, {"member": "Cl", "note": "For Cl in place of Au, with one Au vacancy, at the boundary: at its highest point along [001] the two sides have sheared by 0.4 Å, which one defect couldn't do to a wide boundary, so that barrier may depend on the cell's width. For Cl as an interstitial, or on a site beside an interstitial Au atom, at the boundary: in this narrow cell it can travel through its periodic image, by a closed row of displaced atoms or by leaving a part of itself behind, which is no lone defect's route. Such forms, and the hops whose proposed paths do so, were set aside. ", "r²SCAN": -0.68, "PBEsol": -0.89, "RPBE": -0.53}]}, {"quantity": "activation energy in the easiest direction less the perfect crystal's, in eV", "methods_and_checks": ["r²SCAN forms and saddles in the DFT code, from a learned potential's search, with the other methods as single points on those structures, scaled to their own lattices. They're at 0 K, with one defect in a small periodic cell. Each activation energy counts from the lowest state in its own cell, so a boundary that binds the mover can have a higher one than the crystal and still carry more. H, B, C, N and O were made to travel only as interstitials. This sort missed its lab check, of activation energies in metals. Differences between guests in one metal were off by 0.41 eV, or 148% of their measured size. Differences between metals' self-diffusion were off by 0.50 eV, or 54% of their measured size. Most guests' measurements are of the triple product, which includes segregation, and were compared with the route's top over the guest in the perfect crystal. The median of three of our higher-energy boundaries stood for a polycrystal. Each was taken in its easiest direction, though a real polycrystal needs the harder ones too."], "members": [{"member": "H", "r²SCAN": 0.03, "PBEsol": 0.03, "RPBE": 0.05}, {"member": "B", "r²SCAN": -0.31, "PBEsol": -0.43, "RPBE": -0.31}, {"member": "C", "r²SCAN": -0.16, "PBEsol": -0.21, "RPBE": -0.11}, {"member": "N", "note": "For N as an interstitial, at the boundary: its highest hop along [1-20] moves 5 atoms at once, by 6.5 Å in all, in a cell only 8.2 Å wide, so its barrier may depend on that width.", "r²SCAN": -0.21, "PBEsol": -0.28, "RPBE": -0.19}, {"member": "O", "r²SCAN": -0.29, "PBEsol": -0.37, "RPBE": -0.3}, {"member": "F", "r²SCAN": -0.23, "PBEsol": -0.47, "RPBE": -0.12}, {"member": "Si", "r²SCAN": 0.2, "PBEsol": 0.0, "RPBE": 0.18}, {"member": "S", "PBEsol": -0.3, "RPBE": -0.06}, {"member": "Cl", "note": "For Cl in place of Au, with one Au vacancy, at the boundary: at its highest point along [001] the two sides have sheared by 0.4 Å, which one defect couldn't do to a wide boundary, so that barrier may depend on the cell's width. For Cl as an interstitial, or on a site beside an interstitial Au atom, at the boundary: in this narrow cell it can travel through its periodic image, by a closed row of displaced atoms or by leaving a part of itself behind, which is no lone defect's route. Such forms, and the hops whose proposed paths do so, were set aside. "}, {"member": "Au's own atoms", "r²SCAN": -0.41, "PBEsol": -0.65, "RPBE": -0.34}]}, {"quantity": "activation energy of that mover's dilute flux in the easiest direction less the perfect crystal's, in eV (with the segregation energy counted)", "methods_and_checks": ["r²SCAN forms and saddles in the DFT code, from a learned potential's search, with the other methods as single points on those structures, scaled to their own lattices. They're at 0 K, with one defect in a small periodic cell. Each activation energy counts from the lowest state in its own cell, so a boundary that binds the mover can have a higher one than the crystal and still carry more. H, B, C, N and O were made to travel only as interstitials. This sort missed its lab check, of activation energies in metals. Differences between guests in one metal were off by 0.41 eV, or 148% of their measured size. Differences between metals' self-diffusion were off by 0.50 eV, or 54% of their measured size. Most guests' measurements are of the triple product, which includes segregation, and were compared with the route's top over the guest in the perfect crystal. The median of three of our higher-energy boundaries stood for a polycrystal. Each was taken in its easiest direction, though a real polycrystal needs the harder ones too."], "members": [{"member": "H", "r²SCAN": -0.35, "PBEsol": -0.35, "RPBE": -0.29}, {"member": "B", "r²SCAN": -1.01, "PBEsol": -1.25, "RPBE": -0.85}, {"member": "C", "r²SCAN": -0.84, "PBEsol": -1.05, "RPBE": -0.7}, {"member": "N", "note": "For N as an interstitial, at the boundary: its highest hop along [1-20] moves 5 atoms at once, by 6.5 Å in all, in a cell only 8.2 Å wide, so its barrier may depend on that width.", "r²SCAN": -0.8, "PBEsol": -1.01, "RPBE": -0.71}, {"member": "O", "r²SCAN": -0.83, "PBEsol": -1.06}, {"member": "F", "r²SCAN": -0.57, "PBEsol": -0.92, "RPBE": -0.47}, {"member": "Si", "r²SCAN": -0.83, "PBEsol": -1.0, "RPBE": -0.7}, {"member": "S", "r²SCAN": -0.73, "PBEsol": -1.06, "RPBE": -0.65}, {"member": "Cl", "note": "For Cl in place of Au, with one Au vacancy, at the boundary: at its highest point along [001] the two sides have sheared by 0.4 Å, which one defect couldn't do to a wide boundary, so that barrier may depend on the cell's width. For Cl as an interstitial, or on a site beside an interstitial Au atom, at the boundary: in this narrow cell it can travel through its periodic image, by a closed row of displaced atoms or by leaving a part of itself behind, which is no lone defect's route. Such forms, and the hops whose proposed paths do so, were set aside. "}]}]}